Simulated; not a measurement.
{"formula": "RbGd(SeO4)2", "space_group": "C2/m", "property": "magnetic ground state among collinear orders", "method": {"name": "r²SCAN", "program": "dft", "known_error": "On compounds whose moments are Gd's in our tests, it told rightly whether a magnet has a net moment or is an antiferromagnet in 74 of 88, and gave a net moment to 14 of the 68 antiferromagnets. Its competing phases and elements may have used any of our builds. Put on one zero, their energies agreed within 0.13 meV per atom in nine of ten, but about one magnetic run in fifty ended in another state."}, "notes": ["The moments are spins alone, and a site's is that within a sphere whose radius is about 0.4 of its atom's shortest bond.", "The gap in r²SCAN is typically 20 to 30% too narrow, by our tests."], "caution": "Some of these results are doubtful; see the notes after them.", "values": {"magnetic_order": "ferromagnetic", "kind_of_order_is_decided_in_this_method": false, "net_moment_μB_per_formula_unit": 7.0, "magnetisation_T": 0.36, "site_moments_μB": {"Gd": 6.85}, "list_of_orders": [{"order": "spins opposed in half of the Gd–Gd pairs at 5.38 Å and none at 8.59 Å", "energy_meV_per_magnetic_atom": -0.1}, {"order": "spins opposed in half of the Gd–Gd pairs at 5.38 Å and all at 8.59 Å", "energy_meV_per_magnetic_atom": -0.1}, {"order": "spins opposed in all of the Gd–Gd pairs at 5.38 Å and all at 8.59 Å", "energy_meV_per_magnetic_atom": -0.1}, {"order": "spins opposed in all of the Gd–Gd pairs at 5.38 Å and none at 8.59 Å", "energy_meV_per_magnetic_atom": -0.1}, {"order": "parallel spins", "energy_meV_per_magnetic_atom": 0}]}, "structure": {"cell": {"a": 9.061, "b": 5.788, "c": 8.591, "beta": 93.74}, "sites": [["Rb", "2a", 0, 0, 0], ["Gd", "2c", 0, 0, 0.5], ["Se", "4i", 0.3725, 0, 0.7185], ["O", "4i", 0.2438, 0, 0.5737], ["O", "4i", 0.3093, 0, 0.8898], ["O", "8j", 0.0239, 0.2685, 0.3051]], "relaxed_in": "r²SCAN", "starting_structure": "a guess, made by putting other elements into another crystal's structure, and relaxing or resizing it with learned potentials"}, "ground_state": {"method": "r²SCAN", "program": "dft", "energy_above_hull_meV_per_atom": 0}, "notes_on_the_results": {"notes": ["By their coarse meshes of k-points, the list's energies can be several meV off.", "The lowest orders that were compared lie within 1 meV per magnetic atom of each other, so in this method the crystal would order only below about 10 K, if at all, unless other pairs of spins couple more strongly.", "Learned potentials relaxed some other structures of this formula and put them higher, and DFT didn't calculate them, so one may still be lower.", "The magnetic order is undecided, since the lowest states are too close to rank with confidence. One of them has opposed spins and no net moment, and the values are for another.", "No state is clearly lower than this one, of those found from six collinear starts. The list's distances and energies, per Gd, are from rougher runs with fewer k-points, on the structure relaxed from parallel spins. With the full k-points, and relaxed only where that promised a gain, the best other state lies 0.1 meV per Gd lower. That is so slight that parallel spins are shown by convention. The gap depends on the order: in r²SCAN and on the same k-points, another state, with opposed spins and no net moment, has a gap that is 0.07 eV wider. The list leaves out further states, from 0.0 up."]}}